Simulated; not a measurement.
{"formula": "Rb3IF8", "space_group": "P6_3mc", "property": "orbital make-up of the electronic states", "method": {"name": "r²SCAN, with Löwdin's projections of the states", "program": "our DFT code", "known_error": "In our tests on 61 crystals, our DFT code and VASP agreed within 0.05 eV on a centre and 1 point on a share nine times in ten, but another choice of orbitals often changes a share by 10 to 60% of itself, and typically moves a centre by 0.1 eV, or by 0.3 for an early metal's d and 0.7 for a metal's p."}, "notes": ["Our DFT code projects the states on free atoms' orbitals, made orthogonal by Löwdin's method, and our own script averages over energy, so counts and shares are approximate.", "A shell's centre is the mean energy of the middle 80% of its filled states, over all its element's atoms, and its marks are the means around their 10% and 90% points. Its count includes its share of the bonds, so a formally empty shell has one too.", "What a shell has below the lowest energy that is counted, as in the 2s bands of N, O and F, is left out, so its count can be short.", "Energies are from the valence-band top, and states are counted down to −12 eV, or −17 for Rb 4p. A shell may have gaps between its marks, so its centre is a mean and needn't be a level. Weight in a distant band can pull a mark far out, and the centre too.", "The shares of the highest filled and the lowest empty state are means over any states that are degenerate with them. Those within 0.3 eV can differ, since a flatter band nearby can outweigh that state.", "The rest of the states lies in shells that aren't named, such as most elements' outer s, or in no orbital, as between the atoms. Most metals' empty p shells aren't projected on, so their neighbours' counts and shares take in part of that weight.", "These states are calculated without spin–orbit coupling, which would split I 5p and Rb 4p.", "The remaining notes are on the crystal's structure and ground state.", "The gap of a halide in r²SCAN is typically 25 to 35% too narrow, by our tests.", "With spin–orbit coupling a gap in r²SCAN is usually too narrow, so it needn't be nearer the real one than the gap without."], "structure": {"cell": {"a": 8.694, "c": 6.635}, "sites": [["Rb", "6c", 0.1543, 0.8457, 0], ["I", "2b", "1/3", "2/3", 0.499], ["F", "2a", 0, 0, 0.2423], ["F", "2b", "1/3", "2/3", 0.1753], ["F", "6c", 0.2004, 0.7996, 0.4216], ["F", "6c", 0.4339, 0.5661, 0.6973]], "relaxed_in": "r²SCAN", "starting_structure": "a guess, made by putting other elements into another crystal's structure, and relaxing or resizing it with learned potentials"}, "values": {"filled_shells": {"Rb 4p": {"electrons_per_atom": 6.0, "centre_eV": -8.06, "lower_mark_eV": -8.3, "upper_mark_eV": -7.6}, "I 5p": {"electrons_per_atom": 1.8, "centre_eV": -6.87, "lower_mark_eV": -7.1, "upper_mark_eV": -6.7}, "F 2p": {"electrons_per_atom": 5.6, "centre_eV": -3.07, "lower_mark_eV": -5.6, "upper_mark_eV": -0.6}}, "shares_within_0.3_eV_of_the_valence_band_top_percent": {"F 2p": 97, "the rest": 3}, "shares_within_0.3_eV_of_the_conduction_band_bottom_percent": {"I 5p": 58, "F 2p": 32, "the rest": 10}, "shares_of_the_highest_filled_state_percent": {"F 2p": 99, "the rest": 1}, "shares_of_the_lowest_empty_state_percent": {"I 5p": 56, "F 2p": 31, "the rest": 13}}, "ground_state": {"method": "r²SCAN", "program": "our DFT code", "energy_above_hull_meV_per_atom": 0, "magnetic_order": "none"}, "notes_on_the_results": {"notes": ["The highest energy at which Rb 4p holds most of the states is −7.80 eV, and the next band begins 0.75 eV above that."]}, "run_times": {"this_property": ["Our DFT code, r²SCAN single point with density of states (24 atoms, 4×4×4 k-mesh, 576-point k-mesh for the density of states): 48 s on 16 vCPUs (Intel Xeon)."]}}